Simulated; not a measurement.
{"material": "Pmc2₁ ScAlN₂(100) [wurtzite (11-20)] on Pnma SrZnO₂(001)", "family": "junctions of semiconductors and insulators", "design": {"substrate": "SrZnO2", "film": "ScAlN2", "fit": 1}, "method": "One abrupt interface between two stoichiometric slabs in vacuum, at 0 K, with the film strained to the substrate. Indices are on the axes of each space group's standard setting. Each crystal was relaxed beforehand in r²SCAN+rVV10 in VASP. The learned potential PET-MAD ranked its faces and endings, and with D3 chose the arrangement, and but for magnetic metals and some other magnets set the film's thinning and inner displacements and each slab's far face, which DFT holds as they are. r²SCAN+rVV10 in our DFT code (PAW, 480 eV, dipole correction) relaxed up to 6 Å on each side of the interface, and the same atoms of each slab alone, for up to three pairs of endings. The values are those of the pair with the highest work of separation less the cost of its two cuts, which is the potential's less what the bare slabs gain in DFT. Band edges are those of the unstrained bulk crystals in HSE06, plus any spin–orbit shift from r²SCAN in VASP, lined up by the atoms' potentials in each slab's middle, and followed to the interface along any field there.", "check_against_measurements": {"summary": "The valence offsets were compared with published measurements on 103 pairs, whatever face was measured, and the conduction offsets on 40, many of them derived from measured gaps. They were 0.91 and 0.93 eV off (root mean square). Half of the valence offsets were within 0.38 eV, but 19 missed by over 1 eV, and the worst by 3.9 eV. Sorted afterwards, those with a face that is said to be made neutral by a partly filled plane, or with a warning of a field, did no better than predicting no change, and those with a gap of over 6 eV were about 1.2 eV off. The work and the dipole are unchecked. About a fifth of the library was added after this comparison: most of its magnets, ordered alloys and semimetals, every crystal of over 24 atoms, and those with Pr, Nd or a noble gas.", "properties": {"valence offset": {"bar": "missed, with a mean error in a change of 0.92 eV, against a bar of 0.35 and 1.76 for predicting no change", "least_change_taken_as_resolved": "0.95 eV"}, "conduction offset": {"bar": "missed, with a mean error in a change of 0.70 eV, against a bar of 0.35 and 1.42 for predicting no change", "least_change_taken_as_resolved": "0.95 eV"}}}, "warnings": ["Under this face, ScAlN₂'s ordered cell has planes with unlike shares of Sc and Al, where a random alloy's are alike. So its bare levels and the values belong to this ordering and ending, and needn't be the alloy's.", "ScAlN₂ is a small ordered cell, which stands for a crystal whose mixed atoms are usually disordered. Its gap and band edges may differ from a random one's by a few tenths of an eV.", "Nothing tests how far the two crystals would react in time, or whether this interface could be grown. Other faces, endings or oxygen contents can give very different values."], "caution": "Some of these results are doubtful; see the notes after them.", "substrate": {"formula": "SrZnO2", "space_group": "Pnma", "lattice_lengths_A": [5.791, 3.333, 11.318], "face": "(001)", "cells_in_the_ending": 1, "outer_planes_before_relaxing": "O, SrZn at 1.0 Å, O₂ at 2.4 Å", "on_the_relaxed_bare_face": "each element's outermost atom lies at a depth of 0.0 Å for O, 0.7 Å for Zn and 1.0 Å for Sr", "hse06_gap_eV": 3.86, "r2scan_rvv10_gap_without_spin_orbit_coupling_eV": 2.74, "spin_orbit_coupling_included": true, "bare_ionisation_energy_eV": 6.43, "bare_electron_affinity_eV": 2.57}, "film": {"formula": "ScAlN2", "space_group": "Pmc2_1", "lattice_lengths_A": [3.322, 5.916, 4.934], "face": "(100)", "cells_in_the_ending": 1, "outer_planes_before_relaxing": "Al₂N₂, Sc₂N₂ at 1.7 Å", "on_the_relaxed_bare_face": "each element's outermost atom lies at a depth of 0.0 Å for N, 0.3 Å for Al and 1.6 Å for Sc", "note": "The lattice lengths are the unstrained crystal's, and the bare levels the strained film's.", "hse06_gap_eV": 4.21, "r2scan_rvv10_gap_without_spin_orbit_coupling_eV": 3.37, "spin_orbit_coupling_included": false, "bare_ionisation_energy_eV": 6.83, "bare_electron_affinity_eV": 2.62}, "fit": "2 cells of ScAlN₂(100) on 3 of SrZnO₂(001), with [010] along [100], in 57.9 Å² and 192 atoms; the film is strained by +1.3% and −2.1% in the plane and +0.6% along its normal", "values": {"valence_offset_eV": 1.69, "conduction_offset_eV": 2.04, "work_of_separation_J_per_m2": 2.57, "shortest_distance_across_A": 1.76, "interface_dipole_eV": 2.09, "alignment": "staggered (type II), with the lower conduction edge in SrZnO₂ and the higher valence edge in ScAlN₂"}, "standard_errors": {}, "definitions": {"valence_offset_eV": "The film's valence edge less the substrate's.", "conduction_offset_eV": "The film's conduction edge less the substrate's.", "work_of_separation_J_per_m2": "The energy to part the interface into two relaxed slabs, with the film still strained.", "shortest_distance_across_A": "The shortest distance between an atom of the substrate and one of the film.", "interface_dipole_eV": "How far joining raises the film's levels against the substrate's, from where a common vacuum level puts them."}, "search": ["the learned potential PET-MAD, with D3's dispersion, relaxed 32 placings of 2 pairs of endings, and has a work of separation of 2.69 J/m² for this one", "SrZnO₂ ends, before relaxing and in one cell of its face, in O, SrZn at 1.0 Å, O₂ at 2.4 Å", "ScAlN₂ ends, before relaxing and in one cell of its face, in Al₂N₂, Sc₂N₂ at 1.7 Å", "ScAlN₂'s indices are on its ordered cell's axes, and its (100) is the (11-20) face of its parent wurtzite"], "other_endings": ["in the same DFT with ScAlN₂ ending in Sc₂N₂, Al₂N₂ at 1.7 Å, which ranks 1.20 J/m² behind: valence offset +2.09 eV, conduction offset +2.45 eV, dipole −0.45 eV and work of separation 1.37 J/m², with a bare ionisation energy of 3.89 eV for ScAlN₂ and Sc–O nearest across (its joined cell's furthest atom, of O, moved 1.32 Å; less sure, for a rearranged joined cell)"], "bonding": "shortest distance across 1.76 Å (Al–O, the film's atom first); contacts within 1.17 times their covalent radii and 0.7 Å of both atoms' shortest: Al–O 6.9 per nm² at 1.76–1.83 Å, N–Zn 5.2 per nm² at 1.93–2.07 Å, N–Sr 1.7 per nm² at 2.55 Å", "structure": {"cell_A": [[0.0, 5.791, 0.0], [-9.999, 0.0, 0.0], [0.0, 0.0, 56.0]], "symbols": "O Zn Sr O O Sr Zn O O Zn Sr O O Sr Zn O O Zn Sr O O Sr Zn O O Zn Sr O O Sr Zn O O Zn Sr O O Sr Zn O O Zn Sr O O Sr Zn O O Zn Sr O O Sr Zn O O Zn Sr O O Sr Zn O O Zn Sr O O Sr Zn O O Zn Sr O O Sr Zn O O Zn Sr O O Sr Zn O O Zn Sr O O Sr Zn O Sc Sc N N Al Al N N Sc Sc N N Al Al N N Sc Sc N N Al Al N N Sc Sc N N Al Al N N Sc Sc N N Al Al N N Sc Sc N N Al Al N N Sc Sc N N Al Al N N Sc Sc N N Al Al N N Sc Sc N N Al Al N N Sc Sc N N Al Al N N Sc Sc N N Al Al N N Sc Sc N N Al Al N N", "substrate_atoms": 96, "positions_from_the_learned_potential_A": [[-4.17, 4.41, 7.36], [-5.83, 3.94, 8.05], [-4.17, 0.88, 8.31], [-5.83, 2.44, 9.35], [-5.83, 5.42, 9.68], [-4.17, 3.9, 10.79], [-5.83, 1.1, 10.92], [-4.16, 1.49, 11.89], [-5.83, 4.29, 12.78], [-4.17, 4.61, 13.8], [-5.83, 1.78, 13.81], [-4.17, 0.29, 15.07], [-4.17, 3.19, 15.24], [-5.83, 4.68, 16.49], [-4.17, 1.71, 16.51], [-5.83, 1.39, 17.53], [-4.17, 4.4, 18.44], [-5.83, 4.08, 19.46], [-4.17, 1.11, 19.47], [-5.83, 2.61, 20.72], [-5.83, 5.5, 20.9], [-4.17, 4.01, 22.15], [-5.83, 1.18, 22.17], [-4.17, 1.5, 23.18], [-5.83, 4.63, 24.0], [-4.26, 5.66, 24.62], [-5.8, 2.85, 25.85], [-4.24, 0.91, 26.18], [-3.79, 3.75, 26.83], [-5.95, 0.1, 27.86], [-3.82, 3.25, 28.76], [-5.71, 3.5, 28.97], [-0.83, 4.41, 7.36], [-2.5, 3.94, 8.05], [-0.83, 0.88, 8.31], [-2.5, 2.44, 9.35], [-2.5, 5.42, 9.68], [-0.83, 3.9, 10.79], [-2.5, 1.1, 10.92], [-0.83, 1.49, 11.89], [-2.5, 4.29, 12.78], [-0.83, 4.61, 13.8], [-2.5, 1.78, 13.81], [-0.83, 0.29, 15.07], [-0.83, 3.19, 15.24], [-2.5, 4.68, 16.49], [-0.83, 1.71, 16.51], [-2.5, 1.39, 17.53], [-0.83, 4.4, 18.44], [-2.5, 4.08, 19.46], [-0.83, 1.11, 19.47], [-2.5, 2.61, 20.72], [-2.5, 5.5, 20.9], [-0.83, 4.01, 22.15], [-2.5, 1.18, 22.17], [-0.83, 1.5, 23.18], [-2.47, 4.72, 24.03], [-0.82, 5.74, 24.52], [-2.63, 2.47, 25.24], [-0.83, 1.0, 26.14], [-0.63, 3.71, 28.62], [-2.5, 5.54, 27.45], [-1.03, 1.96, 29.11], [-2.99, 1.51, 29.04], [-7.5, 4.41, 7.36], [-9.16, 3.94, 8.05], [-7.5, 0.88, 8.31], [-9.17, 2.44, 9.35], [-9.17, 5.42, 9.68], [-7.5, 3.9, 10.79], [-9.16, 1.1, 10.92], [-7.5, 1.49, 11.89], [-9.17, 4.29, 12.78], [-7.5, 4.61, 13.8], [-9.17, 1.78, 13.81], [-7.5, 0.29, 15.07], [-7.5, 3.19, 15.24], [-9.17, 4.68, 16.49], [-7.5, 1.71, 16.51], [-9.17, 1.39, 17.53], [-7.5, 4.4, 18.44], [-9.17, 4.08, 19.46], [-7.5, 1.11, 19.47], [-9.17, 2.61, 20.72], [-9.17, 5.5, 20.9], [-7.5, 4.01, 22.15], [-9.17, 1.18, 22.17], [-7.5, 1.5, 23.18], [-9.19, 4.7, 24.02], [-7.42, 5.69, 24.59], [-9.04, 2.55, 25.33], [-7.46, 0.98, 26.1], [-7.73, 3.88, 26.86], [-9.18, 5.57, 27.53], [-7.7, 3.17, 28.7], [-7.97, 1.31, 28.9], [-5.94, 1.42, 48.64], [-3.44, 3.43, 48.64], [-3.04, 1.45, 48.51], [-5.54, 3.39, 48.51], [-3.51, 0.49, 46.95], [-1.01, 4.36, 46.95], [-5.4, 0.36, 47.0], [-2.91, 4.5, 47.0], [-5.96, 1.4, 45.29], [-3.46, 3.45, 45.29], [-3.12, 1.36, 45.26], [-5.62, 3.49, 45.26], [-3.55, 0.47, 43.62], [-1.05, 4.39, 43.62], [-5.42, 0.35, 43.62], [-2.92, 4.51, 43.62], [-5.97, 1.4, 41.95], [-3.47, 3.45, 41.95], [-3.13, 1.36, 41.95], [-5.63, 3.49, 41.95], [-3.55, 0.47, 40.28], [-1.05, 4.39, 40.28], [-5.42, 0.35, 40.28], [-2.92, 4.51, 40.28], [-5.97, 1.4, 38.61], [-3.47, 3.45, 38.61], [-3.13, 1.36, 38.6], [-5.63, 3.49, 38.61], [-3.55, 0.47, 36.93], [-1.05, 4.39, 36.94], [-5.42, 0.35, 36.93], [-2.92, 4.51, 36.93], [-5.97, 1.4, 35.26], [-3.47, 3.45, 35.26], [-3.13, 1.36, 35.26], [-5.63, 3.49, 35.26], [-3.56, 0.46, 33.61], [-1.06, 4.39, 33.6], [-5.43, 0.36, 33.6], [-2.93, 4.49, 33.58], [-5.98, 1.43, 31.91], [-3.4, 3.46, 31.86], [-3.06, 1.36, 32.01], [-5.55, 3.48, 32.03], [-3.58, 0.47, 30.41], [-1.06, 4.5, 30.21], [-5.4, 0.33, 30.33], [-2.92, 4.53, 30.1], [-0.94, 1.42, 48.64], [-8.44, 3.43, 48.64], [-8.03, 1.45, 48.51], [-0.54, 3.39, 48.51], [-8.51, 0.49, 46.95], [-6.01, 4.36, 46.95], [-0.41, 0.36, 47.0], [-7.91, 4.5, 47.0], [-0.96, 1.4, 45.29], [-8.46, 3.45, 45.29], [-8.12, 1.36, 45.26], [-0.62, 3.49, 45.26], [-8.55, 0.47, 43.62], [-6.05, 4.39, 43.62], [-0.42, 0.35, 43.62], [-7.92, 4.51, 43.62], [-0.97, 1.4, 41.95], [-8.47, 3.45, 41.95], [-8.13, 1.36, 41.95], [-0.63, 3.49, 41.95], [-8.55, 0.47, 40.28], [-6.05, 4.39, 40.28], [-0.42, 0.35, 40.28], [-7.92, 4.51, 40.28], [-0.97, 1.4, 38.61], [-8.47, 3.45, 38.61], [-8.13, 1.36, 38.6], [-0.63, 3.49, 38.61], [-8.55, 0.47, 36.93], [-6.05, 4.39, 36.94], [-0.42, 0.35, 36.93], [-7.92, 4.51, 36.93], [-0.97, 1.4, 35.26], [-8.47, 3.45, 35.26], [-8.13, 1.36, 35.26], [-0.63, 3.49, 35.26], [-8.54, 0.46, 33.62], [-6.04, 4.39, 33.62], [-0.42, 0.35, 33.59], [-7.93, 4.49, 33.58], [-0.93, 1.41, 31.94], [-8.52, 3.46, 31.89], [-8.16, 1.38, 31.99], [-0.68, 3.54, 31.86], [-8.48, 0.48, 30.37], [-6.04, 4.41, 30.48], [-0.38, 0.46, 30.11], [-7.93, 4.49, 30.22]], "relaxed_positions_A": [[-4.17, 4.41, 7.36], [-5.83, 3.94, 8.05], [-4.17, 0.88, 8.31], [-5.83, 2.44, 9.35], [-5.83, 5.42, 9.68], [-4.17, 3.9, 10.79], [-5.83, 1.1, 10.92], [-4.16, 1.49, 11.89], [-5.83, 4.29, 12.78], [-4.17, 4.61, 13.8], [-5.83, 1.78, 13.81], [-4.17, 0.29, 15.07], [-4.17, 3.19, 15.24], [-5.83, 4.68, 16.49], [-4.17, 1.71, 16.51], [-5.83, 1.39, 17.53], [-4.17, 4.4, 18.44], [-5.83, 4.08, 19.46], [-4.17, 1.11, 19.47], [-5.83, 2.61, 20.72], [-5.83, 5.5, 20.9], [-4.17, 4.01, 22.15], [-5.83, 1.18, 22.17], [-4.17, 1.5, 23.18], [-5.83, 4.62, 23.99], [-4.25, 5.65, 24.62], [-5.8, 2.85, 25.88], [-4.24, 0.91, 26.17], [-3.78, 3.76, 26.83], [-5.94, 0.11, 27.86], [-3.82, 3.25, 28.76], [-5.71, 3.53, 28.96], [-0.83, 4.41, 7.36], [-2.5, 3.94, 8.05], [-0.83, 0.88, 8.31], [-2.5, 2.44, 9.35], [-2.5, 5.42, 9.68], [-0.83, 3.9, 10.79], [-2.5, 1.1, 10.92], [-0.83, 1.49, 11.89], [-2.5, 4.29, 12.78], [-0.83, 4.61, 13.8], [-2.5, 1.78, 13.81], [-0.83, 0.29, 15.07], [-0.83, 3.19, 15.24], [-2.5, 4.68, 16.49], [-0.83, 1.71, 16.51], [-2.5, 1.39, 17.53], [-0.83, 4.4, 18.44], [-2.5, 4.08, 19.46], [-0.83, 1.11, 19.47], [-2.5, 2.61, 20.72], [-2.5, 5.5, 20.9], [-0.83, 4.01, 22.15], [-2.5, 1.18, 22.17], [-0.83, 1.5, 23.18], [-2.48, 4.72, 24.01], [-0.81, 5.74, 24.52], [-2.63, 2.46, 25.25], [-0.83, 0.99, 26.14], [-0.65, 3.73, 28.62], [-2.49, 5.54, 27.48], [-1.04, 1.97, 29.1], [-2.99, 1.51, 29.05], [-7.5, 4.41, 7.36], [-9.16, 3.94, 8.05], [-7.5, 0.88, 8.31], [-9.17, 2.44, 9.35], [-9.17, 5.42, 9.68], [-7.5, 3.9, 10.79], [-9.16, 1.1, 10.92], [-7.5, 1.49, 11.89], [-9.17, 4.29, 12.78], [-7.5, 4.61, 13.8], [-9.17, 1.78, 13.81], [-7.5, 0.29, 15.07], [-7.5, 3.19, 15.24], [-9.17, 4.68, 16.49], [-7.5, 1.71, 16.51], [-9.17, 1.39, 17.53], [-7.5, 4.4, 18.44], [-9.17, 4.08, 19.46], [-7.5, 1.11, 19.47], [-9.17, 2.61, 20.72], [-9.17, 5.5, 20.9], [-7.5, 4.01, 22.15], [-9.17, 1.18, 22.17], [-7.5, 1.5, 23.18], [-9.18, 4.71, 24.0], [-7.42, 5.69, 24.6], [-9.04, 2.55, 25.35], [-7.46, 0.98, 26.1], [-7.74, 3.88, 26.86], [-9.18, 5.58, 27.54], [-7.71, 3.16, 28.71], [-7.97, 1.31, 28.92], [-5.94, 1.42, 48.66], [-3.44, 3.42, 48.66], [-3.03, 1.45, 48.52], [-5.54, 3.39, 48.52], [-3.51, 0.49, 46.97], [-1.01, 4.36, 46.97], [-5.4, 0.35, 47.01], [-2.91, 4.49, 47.01], [-5.96, 1.4, 45.3], [-3.46, 3.45, 45.3], [-3.12, 1.36, 45.28], [-5.62, 3.49, 45.28], [-3.55, 0.47, 43.63], [-1.05, 4.38, 43.63], [-5.42, 0.35, 43.63], [-2.92, 4.5, 43.63], [-5.97, 1.4, 41.96], [-3.47, 3.45, 41.96], [-3.13, 1.36, 41.96], [-5.63, 3.49, 41.96], [-3.55, 0.47, 40.29], [-1.05, 4.38, 40.29], [-5.42, 0.35, 40.29], [-2.92, 4.5, 40.29], [-5.97, 1.4, 38.62], [-3.47, 3.45, 38.62], [-3.13, 1.36, 38.62], [-5.63, 3.49, 38.62], [-3.55, 0.47, 36.95], [-1.05, 4.38, 36.95], [-5.42, 0.35, 36.95], [-2.92, 4.5, 36.95], [-5.97, 1.4, 35.28], [-3.47, 3.45, 35.28], [-3.13, 1.36, 35.28], [-5.63, 3.49, 35.28], [-3.56, 0.46, 33.63], [-1.07, 4.39, 33.61], [-5.44, 0.36, 33.61], [-2.94, 4.49, 33.58], [-5.98, 1.42, 31.92], [-3.41, 3.46, 31.87], [-3.06, 1.37, 32.02], [-5.57, 3.48, 32.03], [-3.59, 0.48, 30.42], [-1.06, 4.5, 30.22], [-5.4, 0.33, 30.34], [-2.93, 4.54, 30.11], [-0.94, 1.42, 48.66], [-8.44, 3.42, 48.66], [-8.03, 1.45, 48.52], [-0.54, 3.39, 48.52], [-8.51, 0.49, 46.97], [-6.01, 4.36, 46.97], [-0.4, 0.35, 47.01], [-7.9, 4.49, 47.01], [-0.96, 1.4, 45.3], [-8.46, 3.45, 45.3], [-8.12, 1.36, 45.28], [-0.62, 3.49, 45.28], [-8.55, 0.47, 43.63], [-6.05, 4.38, 43.63], [-0.42, 0.35, 43.63], [-7.92, 4.5, 43.63], [-0.97, 1.4, 41.96], [-8.47, 3.45, 41.96], [-8.13, 1.36, 41.96], [-0.63, 3.49, 41.96], [-8.55, 0.47, 40.29], [-6.05, 4.38, 40.29], [-0.42, 0.35, 40.29], [-7.92, 4.5, 40.29], [-0.97, 1.4, 38.62], [-8.47, 3.45, 38.62], [-8.13, 1.36, 38.62], [-0.63, 3.49, 38.62], [-8.55, 0.47, 36.95], [-6.05, 4.38, 36.95], [-0.42, 0.35, 36.95], [-7.92, 4.5, 36.95], [-0.97, 1.4, 35.28], [-8.47, 3.45, 35.28], [-8.13, 1.36, 35.28], [-0.63, 3.49, 35.28], [-8.55, 0.46, 33.63], [-6.05, 4.39, 33.63], [-0.43, 0.35, 33.6], [-7.94, 4.49, 33.59], [-0.94, 1.41, 31.94], [-8.51, 3.46, 31.89], [-8.16, 1.38, 32.0], [-0.67, 3.54, 31.87], [-8.49, 0.48, 30.38], [-6.05, 4.42, 30.48], [-0.38, 0.46, 30.12], [-7.94, 4.5, 30.23]], "largest_force_eV_per_A": 0.053}, "notes_on_the_results": {"warnings": ["The joined cell has rearranged, moving an atom of O in SrZnO₂ by 2.1 Å, and another search could end elsewhere.", "The crystals have begun to react or mix, and the values include that. These atoms have lost at least half of their shortest bonds to their own crystal, and are bonded to the other: 2 O of SrZnO₂ (from Zn to Al) and 1 Zn of SrZnO₂ (from O to N)."]}, "run_times": ["structure search with the learned potential PET-MAD and D3 (192 atoms): 484 s on 16 vCPUs (AMD EPYC).", "r²SCAN+rVV10 potentials and edges of a bulk crystal in our DFT code, 2 runs (8 to 16 atoms): 4 to 10 s each on 16 vCPUs (AMD EPYC, Intel Xeon).", "HSE06 band edges of a bulk crystal in our DFT code, 2 runs (8 to 16 atoms): 5 to 8 s each on 16 vCPUs (AMD EPYC).", "r²SCAN+rVV10 relaxation of a slab in our DFT code, 5 runs (96 to 192 atoms): 81 to 675 s each on 16 vCPUs (Intel Xeon).", "r²SCAN+rVV10 single point of a slab in our DFT code, 5 runs (96 to 192 atoms): 25 to 210 s each on 16 vCPUs (AMD EPYC, Intel Xeon)."]}